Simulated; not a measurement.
{"series": "The 180° wall on (110), with the tetragonal pattern reversed and the polar layers in register, moving so that the threefold oxygens pass through the cations' plane, into the next tetrahedron along c, with a vacancy of O, with a charge of +2, at (0.25, 0.75, 0.25) of the non-polar parent's cell, in a supercell of 216 sites", "what_changes": "the crystal", "about": "These values are gathered from the members' own records, and the series may have further members that aren't given here. A pair of members is compared in the methods that have both. The methods disagree on it if two put it in opposite orders, each by more than any stated margin, and it's otherwise too close to tell if one is within that margin. Signs are counted likewise. A percentage is null where the mean size is within the margin. Agreement between methods doesn't show that they're right.", "quantities": [{"quantity": "the defect's binding energy to the wall, in eV", "methods_and_checks": ["Plane-wave PAW DFT at 0 K in the DFT code. The structures are r²SCAN+rVV10's, and the other methods are single points on those, scaled to their own lattices. No measured binding energy was found. In cells of 1.5 to 2.25 times the area, those of 54 cases in wurtzites changed on average by 7% of their mean size (one more took another form), three in PbTiO₃ by 27% and nine in HfO₂ by 23%."], "members": [{"member": "HfO₂", "note": "The clean barrier in this cell is 20% above that of the same wall in its narrowest cell, for equal areas.", "r²SCAN+rVV10": 0.933, "r²SCAN": 0.963, "PBEsol": 0.865, "LDA": 0.855, "HSE06": 1.014}, {"member": "Hf₀.₅Zr₀.₅O₂ (ordered, in planes that alternate along c)", "note": "The clean barrier in this cell is 20% above that of the same wall in its narrowest cell, for equal areas.", "r²SCAN+rVV10": 0.818, "r²SCAN": 0.851, "PBEsol": 0.766, "LDA": 0.746, "HSE06": 0.926}], "agreement": {"margin": 0.02, "all methods": {"on_each_member's_sign": {"agree": 2, "disagree": 0}, "on_each_pair's_order": {"agree": 1, "disagree": 0}}, "r²SCAN against r²SCAN+rVV10": {"on_each_member's_sign": {"agree": 2, "disagree": 0}, "on_each_pair's_order": {"agree": 1, "disagree": 0}, "mean_difference": 0.0315, "mean_absolute_difference_as_percent_of_the_mean_size": 3.6, "mean_absolute_difference_in_changes_between_members_as_percent_of_their_mean_size": 2.6}, "PBEsol against r²SCAN+rVV10": {"on_each_member's_sign": {"agree": 2, "disagree": 0}, "on_each_pair's_order": {"agree": 1, "disagree": 0}, "mean_difference": -0.06, "mean_absolute_difference_as_percent_of_the_mean_size": 6.9, "mean_absolute_difference_in_changes_between_members_as_percent_of_their_mean_size": 13.9}, "LDA against r²SCAN+rVV10": {"on_each_member's_sign": {"agree": 2, "disagree": 0}, "on_each_pair's_order": {"agree": 1, "disagree": 0}, "mean_difference": -0.075, "mean_absolute_difference_as_percent_of_the_mean_size": 8.6, "mean_absolute_difference_in_changes_between_members_as_percent_of_their_mean_size": 5.2}, "HSE06 against r²SCAN+rVV10": {"on_each_member's_sign": {"agree": 2, "disagree": 0}, "on_each_pair's_order": {"agree": 1, "disagree": 0}, "mean_difference": 0.0945, "mean_absolute_difference_as_percent_of_the_mean_size": 10.8, "mean_absolute_difference_in_changes_between_members_as_percent_of_their_mean_size": 23.5}}}, {"quantity": "the barrier of the step through the defect, as the mean of its two directions, less the clean wall's, in eV", "methods_and_checks": ["Plane-wave PAW DFT at 0 K in the DFT code. The structures are r²SCAN+rVV10's, and the other methods are single points on those, scaled to their own lattices. These barriers are for a periodic cell, and none has been checked against a measurement. In AlN eight defects' effects on one changed by 100% of their mean size, on average, in a cell of twice the area."], "members": [{"member": "HfO₂", "note": "The clean barrier in this cell is 20% above that of the same wall in its narrowest cell, for equal areas. Switching carries the defect along, and a wall that leaves it behind wasn't calculated.", "r²SCAN+rVV10": 0.499, "r²SCAN": 0.492, "PBEsol": 0.45, "LDA": 0.461, "HSE06": 0.512}, {"member": "Hf₀.₅Zr₀.₅O₂ (ordered, in planes that alternate along c)", "note": "The clean barrier in this cell is 20% above that of the same wall in its narrowest cell, for equal areas. Band 4 has more humps than its images resolve, so a lower form or path may have been missed. Switching carries the defect along, and a wall that leaves it behind wasn't calculated.", "r²SCAN+rVV10": 0.444, "r²SCAN": 0.433, "PBEsol": 0.397, "LDA": 0.409, "HSE06": 0.457}], "agreement": {"margin": 0.02, "all methods": {"on_each_member's_sign": {"agree": 2, "disagree": 0}, "on_each_pair's_order": {"agree": 1, "disagree": 0}}, "r²SCAN against r²SCAN+rVV10": {"on_each_member's_sign": {"agree": 2, "disagree": 0}, "on_each_pair's_order": {"agree": 1, "disagree": 0}, "mean_difference": -0.009, "mean_absolute_difference_as_percent_of_the_mean_size": 1.9, "mean_absolute_difference_in_changes_between_members_as_percent_of_their_mean_size": 7.3}, "PBEsol against r²SCAN+rVV10": {"on_each_member's_sign": {"agree": 2, "disagree": 0}, "on_each_pair's_order": {"agree": 1, "disagree": 0}, "mean_difference": -0.048, "mean_absolute_difference_as_percent_of_the_mean_size": 10.2, "mean_absolute_difference_in_changes_between_members_as_percent_of_their_mean_size": 3.6}, "LDA against r²SCAN+rVV10": {"on_each_member's_sign": {"agree": 2, "disagree": 0}, "on_each_pair's_order": {"agree": 1, "disagree": 0}, "mean_difference": -0.0365, "mean_absolute_difference_as_percent_of_the_mean_size": 7.7, "mean_absolute_difference_in_changes_between_members_as_percent_of_their_mean_size": 5.5}, "HSE06 against r²SCAN+rVV10": {"on_each_member's_sign": {"agree": 2, "disagree": 0}, "on_each_pair's_order": {"agree": 1, "disagree": 0}, "mean_difference": 0.013, "mean_absolute_difference_as_percent_of_the_mean_size": 2.8, "mean_absolute_difference_in_changes_between_members_as_percent_of_their_mean_size": 0.0}}}, {"quantity": "the highest climb to pass the defect, in the harder direction, less the clean wall's barrier, in eV", "methods_and_checks": ["Plane-wave PAW DFT at 0 K in the DFT code. The structures are r²SCAN+rVV10's, and the other methods are single points on those, scaled to their own lattices. These barriers are for a periodic cell, and none has been checked against a measurement. In AlN eight defects' effects on one changed by 100% of their mean size, on average, in a cell of twice the area."], "members": [{"member": "HfO₂", "note": "The clean barrier in this cell is 20% above that of the same wall in its narrowest cell, for equal areas. Switching carries the defect along, and a wall that leaves it behind wasn't calculated.", "r²SCAN+rVV10": 0.996, "r²SCAN": 1.004, "PBEsol": 0.908, "LDA": 0.914, "HSE06": 1.058}, {"member": "Hf₀.₅Zr₀.₅O₂ (ordered, in planes that alternate along c)", "note": "The clean barrier in this cell is 20% above that of the same wall in its narrowest cell, for equal areas. Band 4 has more humps than its images resolve, so a lower form or path may have been missed. Switching carries the defect along, and a wall that leaves it behind wasn't calculated.", "r²SCAN+rVV10": 0.881, "r²SCAN": 0.886, "PBEsol": 0.803, "LDA": 0.809, "HSE06": 0.956}], "agreement": {"margin": 0.02, "all methods": {"on_each_member's_sign": {"agree": 2, "disagree": 0}, "on_each_pair's_order": {"agree": 1, "disagree": 0}}, "r²SCAN against r²SCAN+rVV10": {"on_each_member's_sign": {"agree": 2, "disagree": 0}, "on_each_pair's_order": {"agree": 1, "disagree": 0}, "mean_difference": 0.0065, "mean_absolute_difference_as_percent_of_the_mean_size": 0.7, "mean_absolute_difference_in_changes_between_members_as_percent_of_their_mean_size": 2.6}, "PBEsol against r²SCAN+rVV10": {"on_each_member's_sign": {"agree": 2, "disagree": 0}, "on_each_pair's_order": {"agree": 1, "disagree": 0}, "mean_difference": -0.083, "mean_absolute_difference_as_percent_of_the_mean_size": 8.8, "mean_absolute_difference_in_changes_between_members_as_percent_of_their_mean_size": 8.7}, "LDA against r²SCAN+rVV10": {"on_each_member's_sign": {"agree": 2, "disagree": 0}, "on_each_pair's_order": {"agree": 1, "disagree": 0}, "mean_difference": -0.077, "mean_absolute_difference_as_percent_of_the_mean_size": 8.2, "mean_absolute_difference_in_changes_between_members_as_percent_of_their_mean_size": 8.7}, "HSE06 against r²SCAN+rVV10": {"on_each_member's_sign": {"agree": 2, "disagree": 0}, "on_each_pair's_order": {"agree": 1, "disagree": 0}, "mean_difference": 0.0685, "mean_absolute_difference_as_percent_of_the_mean_size": 7.3, "mean_absolute_difference_in_changes_between_members_as_percent_of_their_mean_size": 11.3}}}]}